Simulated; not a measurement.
{"property": "nucleation of a metal on a surface: a small cluster, flat against heaped", "metal": "W", "atoms": 3, "substrate": "TiN(111), with a full layer of O in the places of the next N", "series": ["W clusters on TiN(111), with a full layer of O in the places of the next N, by the number of atoms", "Clusters of 3 atoms on TiN(111), with a full layer of O in the places of the next N, by the metal", "Clusters of 3 W atoms, by the substrate"], "slab": "The slab was cut from the bulk crystal, with 7 atomic layers, of which 4 are Ti. The lowest 3 are held at the bulk's places. A held layer of O covers its back. Its cell has 108 atoms. The full, ordered layer is an idealised ending.", "method": "Plane-wave PAW DFT, with a dipole correction, a 3×3 k-mesh and 0.15 eV of Gaussian smearing, from which the energies are extrapolated to none. r²SCAN+rVV10 (cutoff 570 eV) chose the structures. RPBE (510 eV) and PBEsol (510 eV) relaxed those again wherever they give a value, with no wider search. All are on r²SCAN+rVV10's lattice. In the DFT code each final energy had a search for lower electronic states with collinear spins, which doesn't try every magnetic order. There is no spin–orbit, zero-point or thermal term, and no vibrations were calculated. The free atom is in each method's lowest state, which needn't be the real atom's.", "search": "The learned potentials PET-MAD-S v1.6.0 and PET-OMat-S v1.0.0 (with D3) and a third one relaxed 370 random, grown and altered starts, and any that split or came within 4.3 Å of its periodic image was dropped. r²SCAN+rVV10 at 450 eV on a 2×2 k-mesh shifted off Γ began to relax 20 of their low structures, and went on with 6, of which 5 had the full settings. A potential also chose some of the relaxations' steps, but every structure here ends on DFT's own forces (at most 0.06 eV/Å, or 0.08 in the other relaxed methods).", "definitions": "A cluster is heaped if an atom sits on top of others, or stands over 1.2 Å above one and clearly further from the slab, so an upright one counts. Any other is called flat, and can be tilted, puckered or even three-dimensional. Either may be a saddle. One under which a bond of the slab has parted counts apart, as reacted. Reactions, alloying and defects weren't searched for. But for their difference, the energies are of the lower of flat and heaped, and a positive binding is a gain.", "known_errors": "This method missed our own marks against measurements. In r²SCAN+rVV10, dimers' binding on metals had a median error of 47% (0.09 eV; always guessing the measured median gives 34%), too strong in 6 of 14, with the right sign in 10 of 11 changes over 0.1 eV. Lone atoms' binding, nearly all on metals, had a median error of 26% (0.53 eV; always guessing the measured median gives 15%), too strong in 21 of 26, with the right sign in 48 of 62 changes over 0.1 eV. Whether the flat cluster of six is the lower gave the observed wetting in 50 of 59 pairs, and wrongly said 'wets' in 9 and 'does not wet' in 0, while guessing that metals alone are wetted gets 50. No nitride, silica or passivated face was among these. A search of twice the effort from another seed, on 25 random pairs of this sort, ended over 0.1 eV lower for 8 of 129 structures and as much higher for 1 (by at most 1.2 eV, or 11% of that one's binding against free atoms). It found 6 forms that the first hadn't, and missed 3. With a denser mesh (and a metal one layer thicker) or a wider sheet, the binding per atom of 12 clusters of four against free atoms moved by at most 0.09 eV (2%). Heaped less flat moved by at most 0.11 eV (10% of its mean size), but for one case whose new search missed the lowest heap, by 2.0 eV.", "doubts": ["Some of these results are doubtful; see the notes after them."], "energies_eV": {"heaped less flat, for the whole cluster (positive if flat is lower)": {"r²SCAN+rVV10": 0.37, "RPBE": 0.29, "PBEsol": -0.32}, "binding per atom, against lone adatoms": {"r²SCAN+rVV10": 0.65, "RPBE": 0.68, "PBEsol": 0.45}, "binding of the last atom, against a lone adatom": {"r²SCAN+rVV10": 1.56, "RPBE": 1.89, "PBEsol": 1.81}, "energy per atom over the bulk metal": {"r²SCAN+rVV10": 3.84, "RPBE": 3.45, "PBEsol": 3.65}, "binding per atom, against free atoms": {"r²SCAN+rVV10": 4.52, "RPBE": 4.21, "PBEsol": 5.49}}, "agreement_on_the_sign": {"heaped less flat, for the whole cluster (positive if flat is lower)": "the methods disagree", "binding per atom, against lone adatoms": "all 3 methods agree"}, "reacted_over_the_lowest_intact_in_r²SCAN+rVV10_eV": -2.63, "structures_in_r²SCAN+rVV10": {"surface_cell_ang": [[10.35, 0.0], [-5.17, 8.96]], "flat": {"shape": "planar", "raised_atoms": 0, "distances_between_neighbours_ang": [2.31, 2.31, 2.32], "each_atom's_nearest_in_the_slab_ang": ["O 2.01", "O 2.01", "O 2.01"], "heights_over_the_clean_slab's_highest_atom_but_H_ang": [2.07, 2.07, 2.07], "largest_move_of_a_slab_atom_but_H_ang": 0.12, "bader_charge_e": 1.76, "atoms'_Hirshfeld_moments_muB": [0.7, 0.0, -0.7], "moment_of_the_cell_muB": 0.0, "work_function_eV": 4.24, "binding_within_the_cluster_lifted_off_and_frozen_eV": 8.07, "binding_of_that_frozen_cluster_to_the_slab_eV": 5.48, "distance_to_its_periodic_image_ang": 8.4, "atoms_from_its_middle_ang": ["W -1.34 0.00 0.00", "W 0.67 1.15 0.00", "W 0.67 -1.16 0.00"], "nearest_slab_atoms_ang": ["O 0.86 1.50 -1.96", "O 0.86 -1.59 -1.96", "O -1.81 -0.04 -1.96"]}, "heaped": {"shape": "planar", "raised_atoms": 1, "distances_between_neighbours_ang": [2.19, 2.39, 2.45], "each_atom's_nearest_in_the_slab_ang": ["O 3.40", "O 2.07", "O 1.99, O 2.12"], "heights_over_the_clean_slab's_highest_atom_but_H_ang": [3.26, 1.86, 1.34], "largest_move_of_a_slab_atom_but_H_ang": 0.24, "bader_charge_e": 1.79, "atoms'_Hirshfeld_moments_muB": [0.8, -0.5, -0.1], "moment_of_the_cell_muB": 0.1, "work_function_eV": 3.93, "binding_within_the_cluster_lifted_off_and_frozen_eV": 7.82, "binding_of_that_frozen_cluster_to_the_slab_eV": 5.36, "distance_to_its_periodic_image_ang": 8.2, "atoms_from_its_middle_ang": ["W -0.70 0.19 1.11", "W 0.16 -1.25 -0.30", "W 0.55 1.05 -0.81"], "nearest_slab_atoms_ang": ["O -0.97 1.48 -2.02", "O -0.92 -1.69 -2.01", "O 1.81 -0.10 -2.06", "O 1.61 2.71 -1.99", "Ti -0.04 -0.11 -3.12", "O 1.65 -3.06 -2.09", "Ti -0.06 2.93 -3.18", "Ti 2.60 1.38 -3.19"]}, "reacted": {"shape": "planar", "distances_between_neighbours_ang": [2.46, 2.46, 2.58], "each_atom's_nearest_in_the_slab_ang": ["O 2.14, O 2.15", "O 1.91, O 2.06", "O 1.91, O 2.06"], "heights_over_the_clean_slab's_highest_atom_but_H_ang": [1.1, 1.33, 1.33], "slab_bonds_parted": {"O–Ti": 3}, "largest_move_of_a_slab_atom_but_H_ang": 2.83, "bader_charge_e": 2.46, "atoms'_Hirshfeld_moments_muB": [0.0, 0.0, 0.0], "moment_of_the_cell_muB": 0.0, "work_function_eV": 4.62, "distance_to_its_periodic_image_ang": 8.2, "atoms_from_its_middle_ang": ["W 1.39 0.00 -0.15", "W -0.69 1.29 0.08", "W -0.69 -1.29 0.07"], "nearest_slab_atoms_ang": ["O -1.66 0.00 1.10", "O -0.15 2.93 -1.04", "O -0.15 -2.93 -1.05", "O 2.58 -1.49 -1.12", "O 2.58 1.49 -1.12", "O -2.68 -1.54 -1.18", "O -2.68 1.54 -1.18", "Ti 0.77 -1.45 -2.23", "Ti 0.77 1.45 -2.23", "Ti -1.71 0.00 -2.13", "Ti 3.42 0.00 -2.29", "Ti -1.86 -3.04 -2.26", "Ti -1.86 3.04 -2.26", "N 1.67 0.00 -3.48"]}}, "lone_adatom": {"binding_against_the_free_atom_eV": {"r²SCAN+rVV10": 3.87, "RPBE": 3.53, "PBEsol": 5.04}, "in_r²SCAN+rVV10": {"each_atom's_nearest_in_the_slab_ang": ["O 1.94, O 1.94, O 1.94"], "heights_over_the_clean_slab's_highest_atom_but_H_ang": [0.89], "largest_move_of_a_slab_atom_but_H_ang": 0.28, "bader_charge_e": 1.32, "atoms'_Hirshfeld_moments_muB": [0.0], "moment_of_the_cell_muB": 0.0, "work_function_eV": 4.59}}, "free_atom's_unpaired_electrons": {"r²SCAN+rVV10": 6.0, "RPBE": 6.0, "PBEsol": 6.0}, "bulk_metal_cohesive_energy_eV": {"r²SCAN+rVV10": 8.35, "RPBE": 7.66, "PBEsol": 9.14}, "clean_slab_in_r²SCAN+rVV10": {"work_function_eV": 5.64}, "other_runs": "Those of the lone adatom, the clean slab and the other references are in this pair's record of two atoms, and each smaller cluster's in its own.", "notes_on_the_results": {"doubts": ["With 2 and 3 W a reacted structure lies lower in r²SCAN+rVV10, so the intact ones that the energies use are only metastable."]}, "run_times": ["relaxations with a learned potential, and not DFT, 4 runs (111 atoms): 1 to 16 s each on one shared H100.", "search for a cluster's structures on the learned potential PET-MAD-S v1.6.0 (111 atoms): 520 s on 8 vCPUs (Intel Xeon).", "search for a cluster's structures on the learned potential PET-OMat-S v1.0.0 (111 atoms): 391 s on 8 vCPUs (Intel Xeon).", "r²SCAN+rVV10 points of a first look at a cluster, in the DFT code, 11 runs (111 atoms): 109 to 900 s each on 16 vCPUs (AMD EPYC, Intel Xeon).", "r²SCAN+rVV10 points of a first look at a cluster (first steps chosen on PET-MAD-S v1.6.0, corrected to them), in the DFT code, 5 runs (111 atoms): 270 to 653 s each on 16 vCPUs (AMD EPYC, Intel Xeon).", "r²SCAN+rVV10 points of a first look at a cluster (first steps chosen on PET-OMat-S v1.0.0, corrected to them), in the DFT code, 4 runs (111 atoms): 223 to 1,449 s each on 16 vCPUs (AMD EPYC, Intel Xeon).", "r²SCAN+rVV10 points that relax a cluster (first steps chosen on PET-OMat-S v1.0.0, corrected to them), in the DFT code, 3 runs (111 atoms): 1,787 to 4,758 s each on 16 vCPUs (Intel Xeon, Intel Xeon Platinum 8488C).", "r²SCAN+rVV10 points that relax a cluster (first steps chosen on PET-MAD-S v1.6.0, corrected to them), in the DFT code, 2 runs (111 atoms): 611 to 630 s each on 16 vCPUs (AMD EPYC, Intel Xeon).", "r²SCAN+rVV10 points that relax a cluster, with the search for lower states (first steps chosen on PET-MAD-S v1.6.0, corrected to them), in the DFT code, 3 runs (111 atoms): 922 to 2,762 s each on 32 vCPUs (AMD EPYC 9755, Intel Xeon).", "r²SCAN+rVV10 points that relax a cluster, with the search for lower states (first steps chosen on PET-OMat-S v1.0.0, corrected to them), in the DFT code, 2 runs (111 atoms): 906 to 1,424 s each on 32 vCPUs (AMD EPYC, Intel Xeon).", "RPBE points that relax a cluster, with the search for lower states (first steps chosen on PET-MAD-S v1.6.0, corrected to them), in the DFT code, 2 runs (111 atoms): 754 to 999 s each on 32 vCPUs (AMD EPYC, AMD EPYC 9755).", "PBEsol points that relax a cluster, with the search for lower states (first steps chosen on PET-MAD-S v1.6.0, corrected to them), in the DFT code, 2 runs (111 atoms): 729 to 1,927 s each on 32 vCPUs (AMD EPYC 9755).", "r²SCAN+rVV10 single points of a cluster lifted off its slab, with the search for lower states, in the DFT code, 2 runs (3 atoms): 283 to 439 s each on 8 vCPUs (AMD EPYC 9755, Intel Xeon).", "PBEsol points that relax a cluster, with the search for lower states, in the DFT code (111 atoms): 716 s on 32 vCPUs (Intel Xeon)."]}